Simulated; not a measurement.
{"material": "P6₃/mmc SrAgP(10-10) on P4/nmm SnO(001)", "family": "junctions of semiconductors and insulators", "design": {"substrate": "SnO", "film": "SrAgP", "fit": 1}, "method": "One abrupt interface between two stoichiometric slabs in vacuum, at 0 K, with the film strained to the substrate. Indices are on the axes of each space group's standard setting. Each crystal was relaxed beforehand in r²SCAN+rVV10 in VASP. The learned potential PET-MAD ranked its faces and endings, and with D3 chose the arrangement, and but for magnetic metals and some other magnets set the film's thinning and inner displacements and each slab's far face, which DFT holds as they are. r²SCAN+rVV10 in our DFT code (PAW, 480 eV, dipole correction) relaxed up to 6 Å on each side of the interface, and the same atoms of each slab alone, for up to three pairs of endings. The values are those of the pair with the highest work of separation less the cost of its two cuts, which is the potential's less what the bare slabs gain in DFT. Band edges are those of the unstrained bulk crystals in HSE06, plus any spin–orbit shift from r²SCAN in VASP, lined up by the atoms' potentials in each slab's middle, and followed to the interface along any field there.", "check_against_measurements": {"summary": "The valence offsets were compared with published measurements on 103 pairs, whatever face was measured, and the conduction offsets on 40, many of them derived from measured gaps. They were 0.91 and 0.93 eV off (root mean square). Half of the valence offsets were within 0.38 eV, but 19 missed by over 1 eV, and the worst by 3.9 eV. Sorted afterwards, those with a face that is said to be made neutral by a partly filled plane, or with a warning of a field, did no better than predicting no change, and those with a gap of over 6 eV were about 1.2 eV off. The work and the dipole are unchecked. About a fifth of the library was added after this comparison: most of its magnets, ordered alloys and semimetals, every crystal of over 24 atoms, and those with Pr, Nd or a noble gas.", "properties": {"valence offset": {"bar": "missed, with a mean error in a change of 0.92 eV, against a bar of 0.35 and 1.76 for predicting no change", "least_change_taken_as_resolved": "0.95 eV"}, "conduction offset": {"bar": "missed, with a mean error in a change of 0.70 eV, against a bar of 0.35 and 1.42 for predicting no change", "least_change_taken_as_resolved": "0.95 eV"}}}, "warnings": ["Nothing tests how far the two crystals would react in time, or whether this interface could be grown. Other faces, endings or oxygen contents can give very different values."], "caution": "Some of these results are doubtful; see the notes after them.", "substrate": {"formula": "SnO", "space_group": "P4/nmm", "lattice_lengths_A": [3.797, 3.797, 4.771], "face": "(001)", "cells_in_the_ending": 1, "outer_planes_before_relaxing": "Sn, O₂ at 1.2 Å, Sn at 2.3 Å", "on_the_relaxed_bare_face": "each element's outermost atom lies at a depth of 0.0 Å for Sn and 1.2 Å for O", "hse06_gap_eV": 0.24, "r2scan_rvv10_gap_without_spin_orbit_coupling_eV": -0.01, "spin_orbit_coupling_included": true, "bare_ionisation_energy_eV": 4.37, "bare_electron_affinity_eV": 4.13}, "film": {"formula": "SrAgP", "space_group": "P6_3/mmc", "lattice_lengths_A": [4.394, 4.394, 8.251], "face": "(10-10)", "cells_in_the_ending": 1, "outer_planes_before_relaxing": "Ag, P at 1.3 Å, Sr₂ at 2.5 Å", "on_the_relaxed_bare_face": "each element's outermost atom lies at a depth of 0.0 Å for Ag, 1.1 Å for P and 2.3 Å for Sr", "note": "The lattice lengths are the unstrained crystal's, and the bare levels the strained film's.", "hse06_gap_eV": 0.94, "r2scan_rvv10_gap_without_spin_orbit_coupling_eV": 0.6, "spin_orbit_coupling_included": true, "bare_ionisation_energy_eV": 3.57, "bare_electron_affinity_eV": 2.63}, "fit": "2 cells of SrAgP(10-10) on 5 of SnO(001), with [1-210] along [120], in 72.1 Å² and 172 atoms; the film is strained by +2.9% and −3.4% in the plane and +0.6% along its normal", "values": {"valence_offset_eV": 0.41, "conduction_offset_eV": 1.11, "work_of_separation_J_per_m2": 0.47, "shortest_distance_across_A": 2.61, "interface_dipole_eV": -0.39, "alignment": "a broken gap (type III), with the lower conduction edge in SnO and the higher valence edge in SrAgP"}, "standard_errors": {"valence_offset_eV": 0.2, "conduction_offset_eV": 0.2, "interface_dipole_eV": 0.2}, "definitions": {"valence_offset_eV": "The film's valence edge less the substrate's.", "conduction_offset_eV": "The film's conduction edge less the substrate's.", "work_of_separation_J_per_m2": "The energy to part the interface into two relaxed slabs, with the film still strained.", "shortest_distance_across_A": "The shortest distance between an atom of the substrate and one of the film.", "interface_dipole_eV": "How far joining raises the film's levels against the substrate's, from where a common vacuum level puts them.", "standard_errors": "Rough allowances for tied endings, a field in a slab, charge in r²SCAN's bands or a semimetal's gap on the k-mesh. They aren't statistical, and leave out the method's own error."}, "search": ["the learned potential PET-MAD, with D3's dispersion, relaxed 32 placings, and has a work of separation of 0.59 J/m² for this one", "SnO ends, before relaxing and in one cell of its face, in Sn, O₂ at 1.2 Å, Sn at 2.3 Å", "SrAgP ends, before relaxing and in one cell of its face, in Ag, P at 1.3 Å, Sr₂ at 2.5 Å"], "other_endings": [], "bonding": "shortest distance across 2.61 Å (Ag–Sn, the film's atom first); contacts within 1.17 times their covalent radii and 0.7 Å of both atoms' shortest: Ag–Sn 4.2 per nm² at 2.61–3.03 Å", "structure": {"cell_A": [[3.797, 7.594, 0.0], [-7.594, 3.797, 0.0], [0.0, 0.0, 61.44]], "symbols": "Sn O O Sn Sn O O Sn Sn O O Sn Sn O O Sn Sn O O Sn Sn O O Sn Sn O O Sn Sn O O Sn Sn O O Sn Sn O O Sn Sn O O Sn Sn O O Sn Sn O O Sn Sn O O Sn Sn O O Sn Sn O O Sn Sn O O Sn Sn O O Sn Sn O O Sn Sn O O Sn Sn O O Sn Sn O O Sn Sn O O Sn Sn O O Sn Sn O O Sn Ag P Sr Sr Ag P Ag P Sr Sr Ag P Ag P Sr Sr Ag P Ag P Sr Sr Ag P Ag P Sr Sr Ag P Ag P Sr Sr P Ag Ag P Sr Sr Ag P Ag P Sr Sr Ag P Ag P Sr Sr Ag P Ag P Sr Sr Ag P Ag P Sr Sr Ag P Ag P Sr Sr P Ag", "substrate_atoms": 100, "positions_from_the_learned_potential_A": [[-3.8, 5.7, 6.8], [-3.8, 3.8, 7.96], [-1.9, 5.7, 7.96], [-1.9, 3.8, 9.11], [-3.8, 5.7, 11.7], [-3.8, 3.8, 12.86], [-1.9, 5.7, 12.86], [-1.9, 3.8, 14.01], [-3.8, 5.7, 16.48], [-3.8, 3.8, 17.63], [-1.9, 5.7, 17.63], [-1.9, 3.8, 18.78], [-3.8, 5.7, 21.25], [-3.8, 3.8, 22.4], [-1.9, 5.7, 22.4], [-1.9, 3.8, 23.55], [-3.78, 5.62, 26.24], [-3.83, 3.77, 27.53], [-1.9, 5.7, 27.43], [-1.82, 3.81, 28.61], [-3.8, 9.5, 6.8], [-3.8, 7.6, 7.96], [-1.9, 9.5, 7.96], [-1.9, 7.6, 9.11], [-3.8, 9.49, 11.7], [-3.8, 7.59, 12.86], [-1.9, 9.49, 12.86], [-1.9, 7.59, 14.01], [-3.8, 9.49, 16.48], [-3.8, 7.59, 17.63], [-1.9, 9.49, 17.63], [-1.9, 7.59, 18.78], [-3.8, 9.49, 21.25], [-3.8, 7.59, 22.4], [-1.9, 9.49, 22.4], [-1.9, 7.59, 23.55], [-3.77, 9.47, 26.14], [-3.82, 7.55, 27.32], [-1.96, 9.46, 27.43], [-1.97, 7.57, 28.62], [-0.0, 1.9, 6.8], [-0.01, 0.0, 7.96], [-5.7, 5.7, 7.96], [-5.7, 3.8, 9.11], [-0.0, 1.9, 11.7], [0.0, 0.0, 12.86], [-5.7, 5.7, 12.86], [-5.7, 3.8, 14.01], [-0.0, 1.9, 16.48], [0.0, 0.0, 17.63], [-5.7, 5.7, 17.63], [-5.7, 3.8, 18.78], [-0.0, 1.9, 21.25], [0.0, 0.0, 22.4], [-5.7, 5.7, 22.4], [-5.7, 3.8, 23.55], [-0.01, 1.92, 26.13], [-7.59, 3.8, 27.22], [-5.73, 5.67, 27.35], [-5.8, 3.78, 28.5], [-0.0, 5.7, 6.8], [-0.01, 3.8, 7.96], [1.89, 5.7, 7.96], [1.89, 3.8, 9.11], [-0.0, 5.7, 11.7], [-0.0, 3.8, 12.86], [1.9, 5.7, 12.86], [1.9, 3.8, 14.01], [-0.0, 5.7, 16.48], [-0.0, 3.8, 17.63], [1.9, 5.7, 17.63], [1.9, 3.8, 18.78], [-0.0, 5.7, 21.25], [-0.0, 3.8, 22.4], [1.9, 5.7, 22.4], [1.9, 3.8, 23.55], [-0.02, 5.77, 26.23], [0.02, 3.84, 27.3], [1.94, 5.73, 27.34], [1.9, 3.8, 28.34], [-3.8, 1.9, 6.8], [-0.01, 7.6, 7.96], [-1.9, 1.9, 7.96], [1.89, 7.6, 9.11], [-0.0, 9.49, 11.7], [-0.0, 7.59, 12.86], [-1.9, 1.9, 12.86], [1.9, 7.59, 14.01], [-0.0, 9.49, 16.48], [-0.0, 7.59, 17.63], [-1.9, 1.9, 17.63], [1.9, 7.59, 18.78], [-0.0, 9.49, 21.25], [-0.0, 7.59, 22.4], [-1.9, 1.9, 22.4], [1.9, 7.59, 23.55], [-3.8, 1.9, 26.32], [0.03, 7.62, 27.53], [-1.84, 1.93, 27.41], [2.0, 7.61, 28.47], [-1.02, 7.65, 54.64], [-3.86, 1.96, 53.58], [0.89, 6.7, 52.31], [-2.93, 8.6, 52.31], [-1.98, 5.75, 51.08], [1.83, 3.85, 51.25], [2.78, 5.75, 49.84], [-1.02, 7.65, 49.79], [-0.07, 4.8, 48.55], [-3.87, 6.7, 48.55], [-1.02, 7.65, 47.28], [2.78, 5.75, 47.31], [-0.07, 0.05, 46.0], [-3.86, 1.95, 45.97], [0.88, 6.7, 44.73], [-2.92, 8.59, 44.73], [-1.97, 5.75, 43.45], [1.83, 3.85, 43.48], [2.78, 5.75, 42.18], [-1.02, 7.65, 42.14], [-0.07, 4.8, 40.9], [-3.87, 6.7, 40.9], [-1.02, 7.65, 39.62], [2.78, 5.75, 39.65], [-0.07, 0.05, 38.35], [-3.86, 1.95, 38.31], [0.88, 6.7, 37.07], [-2.92, 8.59, 37.07], [-1.97, 5.75, 35.76], [1.83, 3.85, 35.87], [2.79, 5.74, 34.6], [-1.01, 7.65, 34.39], [-1.92, 0.96, 33.23], [-5.8, 2.93, 33.22], [2.83, 5.75, 32.14], [-0.07, 0.05, 30.68], [-2.92, 3.86, 54.64], [-1.96, 5.75, 53.58], [-1.01, 2.9, 52.31], [-4.83, 4.8, 52.31], [-3.87, 1.95, 51.08], [-0.07, 0.05, 51.25], [0.88, 1.95, 49.84], [-2.92, 3.85, 49.79], [-1.97, 1.0, 48.55], [-5.77, 2.9, 48.55], [-2.92, 3.85, 47.28], [0.88, 1.95, 47.31], [1.83, 3.85, 46.0], [-1.97, 5.75, 45.97], [-1.02, 2.9, 44.73], [-4.82, 4.8, 44.73], [-3.87, 1.95, 43.45], [-0.07, 0.05, 43.48], [0.88, 1.95, 42.18], [-2.92, 3.85, 42.14], [-1.97, 1.0, 40.9], [-5.77, 2.9, 40.9], [-2.92, 3.85, 39.62], [0.88, 1.95, 39.65], [1.83, 3.85, 38.35], [-1.97, 5.75, 38.31], [-1.02, 2.9, 37.07], [-4.82, 4.8, 37.07], [-3.87, 1.95, 35.75], [-0.07, 0.05, 35.88], [0.88, 1.95, 34.59], [-2.92, 3.85, 34.39], [-0.07, 4.77, 33.25], [-3.85, 6.71, 33.23], [0.84, 1.95, 32.13], [1.83, 3.85, 30.92]], "relaxed_positions_A": [[-3.8, 5.7, 6.8], [-3.8, 3.8, 7.96], [-1.9, 5.7, 7.96], [-1.9, 3.8, 9.11], [-3.8, 5.7, 11.7], [-3.8, 3.8, 12.86], [-1.9, 5.7, 12.86], [-1.9, 3.8, 14.01], [-3.8, 5.7, 16.48], [-3.8, 3.8, 17.63], [-1.9, 5.7, 17.63], [-1.9, 3.8, 18.78], [-3.8, 5.7, 21.25], [-3.8, 3.8, 22.4], [-1.9, 5.7, 22.4], [-1.9, 3.8, 23.55], [-3.78, 5.66, 26.11], [-3.8, 3.79, 27.3], [-1.89, 5.7, 27.27], [-1.87, 3.8, 28.43], [-3.8, 9.5, 6.8], [-3.8, 7.6, 7.96], [-1.9, 9.5, 7.96], [-1.9, 7.6, 9.11], [-3.8, 9.49, 11.7], [-3.8, 7.59, 12.86], [-1.9, 9.49, 12.86], [-1.9, 7.59, 14.01], [-3.8, 9.49, 16.48], [-3.8, 7.59, 17.63], [-1.9, 9.49, 17.63], [-1.9, 7.59, 18.78], [-3.8, 9.49, 21.25], [-3.8, 7.59, 22.4], [-1.9, 9.49, 22.4], [-1.9, 7.59, 23.55], [-3.78, 9.49, 26.06], [-3.8, 7.58, 27.22], [-1.92, 9.48, 27.26], [-1.92, 7.6, 28.43], [-0.0, 1.9, 6.8], [-0.01, 0.0, 7.96], [-5.7, 5.7, 7.96], [-5.7, 3.8, 9.11], [0.0, 1.9, 11.7], [0.0, 0.0, 12.86], [-5.7, 5.7, 12.86], [-5.7, 3.8, 14.01], [0.0, 1.9, 16.48], [0.0, 0.0, 17.63], [-5.7, 5.7, 17.63], [-5.7, 3.8, 18.78], [0.0, 1.9, 21.25], [0.0, 0.0, 22.4], [-5.7, 5.7, 22.4], [-5.7, 3.8, 23.55], [-0.0, 1.91, 26.06], [-7.59, 3.8, 27.19], [-5.71, 5.68, 27.24], [-5.76, 3.8, 28.42], [-0.0, 5.7, 6.8], [-0.01, 3.8, 7.96], [1.89, 5.7, 7.96], [1.89, 3.8, 9.11], [0.0, 5.7, 11.7], [0.0, 3.8, 12.86], [1.9, 5.7, 12.86], [1.9, 3.8, 14.01], [0.0, 5.7, 16.48], [0.0, 3.8, 17.63], [1.9, 5.7, 17.63], [1.9, 3.8, 18.78], [0.0, 5.7, 21.25], [0.0, 3.8, 22.4], [1.9, 5.7, 22.4], [1.9, 3.8, 23.55], [-0.01, 5.75, 26.1], [0.01, 3.82, 27.21], [1.92, 5.72, 27.23], [1.9, 3.8, 28.3], [-3.8, 1.9, 6.8], [-0.01, 7.6, 7.96], [-1.9, 1.9, 7.96], [1.89, 7.6, 9.11], [0.0, 9.49, 11.7], [0.0, 7.59, 12.86], [-1.9, 1.9, 12.86], [1.9, 7.59, 14.01], [0.0, 9.49, 16.48], [0.0, 7.59, 17.63], [-1.9, 1.9, 17.63], [1.9, 7.59, 18.78], [0.0, 9.49, 21.25], [0.0, 7.59, 22.4], [-1.9, 1.9, 22.4], [1.9, 7.59, 23.55], [-3.8, 1.91, 26.14], [0.01, 7.61, 27.31], [-1.87, 1.92, 27.25], [1.96, 7.61, 28.41], [-1.02, 7.65, 54.64], [-3.86, 1.95, 53.59], [0.89, 6.69, 52.31], [-2.93, 8.59, 52.31], [-1.98, 5.74, 51.08], [1.83, 3.84, 51.25], [2.78, 5.74, 49.84], [-1.02, 7.64, 49.79], [-0.08, 4.79, 48.56], [-3.87, 6.69, 48.56], [-1.03, 7.64, 47.28], [2.77, 5.74, 47.31], [-0.08, 0.04, 46.01], [-3.87, 1.94, 45.97], [0.87, 6.69, 44.73], [-2.92, 8.59, 44.73], [-1.97, 5.74, 43.45], [1.82, 3.84, 43.48], [2.77, 5.74, 42.18], [-1.02, 7.64, 42.15], [-0.08, 4.79, 40.9], [-3.87, 6.69, 40.9], [-1.03, 7.64, 39.62], [2.77, 5.74, 39.66], [-0.08, 0.04, 38.35], [-3.87, 1.94, 38.32], [0.87, 6.69, 37.07], [-2.92, 8.59, 37.07], [-1.97, 5.74, 35.79], [1.82, 3.84, 35.84], [2.79, 5.74, 34.56], [-1.02, 7.64, 34.38], [-1.96, 0.98, 33.27], [-5.79, 2.9, 33.26], [2.81, 5.74, 32.07], [-0.1, 0.05, 30.75], [-2.92, 3.85, 54.64], [-1.96, 5.74, 53.59], [-1.01, 2.89, 52.31], [-4.83, 4.79, 52.31], [-3.88, 1.94, 51.08], [-0.07, 0.05, 51.25], [0.88, 1.94, 49.84], [-2.92, 3.84, 49.79], [-1.97, 0.99, 48.56], [-5.77, 2.89, 48.56], [-2.92, 3.84, 47.28], [0.88, 1.94, 47.31], [1.82, 3.84, 46.01], [-1.97, 5.74, 45.97], [-1.02, 2.89, 44.73], [-4.82, 4.79, 44.73], [-3.87, 1.94, 43.45], [-0.07, 0.04, 43.48], [0.87, 1.94, 42.18], [-2.92, 3.84, 42.15], [-1.97, 0.99, 40.9], [-5.77, 2.89, 40.9], [-2.92, 3.84, 39.62], [0.88, 1.94, 39.66], [1.82, 3.84, 38.35], [-1.97, 5.74, 38.32], [-1.02, 2.89, 37.07], [-4.82, 4.79, 37.07], [-3.87, 1.94, 35.78], [-0.07, 0.04, 35.85], [0.86, 1.94, 34.56], [-2.93, 3.84, 34.38], [-0.07, 4.79, 33.31], [-3.87, 6.69, 33.31], [0.84, 1.94, 32.07], [1.83, 3.83, 30.91]], "largest_force_eV_per_A": 0.025}, "notes_on_the_results": {"warnings": ["r²SCAN all but closes SnO's gap, so its edges are less sure.", "In r²SCAN's narrower gaps the two crystals' bands overlap, so charge that passes between them may make the offsets too small."]}, "run_times": ["structure search with the learned potential PET-MAD and D3 (172 atoms): 258 s on 16 vCPUs (AMD EPYC).", "r²SCAN+rVV10 potentials and edges of a bulk crystal in our DFT code, 2 runs (4 to 6 atoms): 4 to 7 s each on 16 vCPUs (AMD EPYC, Intel Xeon).", "HSE06 band edges of a bulk crystal in our DFT code, 2 runs (4 to 6 atoms): 8 to 20 s each on 16 vCPUs (AMD EPYC, Intel Xeon).", "r²SCAN+rVV10 relaxation of a slab in our DFT code, 3 runs (72 to 172 atoms): 71 to 547 s each on 16 vCPUs (Intel Xeon).", "r²SCAN+rVV10 single point of a slab in our DFT code (172 atoms): 467 s on 60 vCPUs (Intel Xeon).", "r²SCAN+rVV10 single point of a slab in our DFT code, 2 runs (72 to 100 atoms): 208 to 303 s each on 16 vCPUs (Intel Xeon)."]}